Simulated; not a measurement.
{"material": "amorphous As₂₀Se₄₇.₂S₃₂.₈", "family": "chalcogenide glasses", "design": {"Ge": 0, "As": 20, "Sb": 0, "Si": 0, "Ga": 0, "chalcogens": {"Se": 59, "S": 41}}, "nominal_atomic_percent": {"As": 20, "Se": 47.2, "S": 32.8}, "method": "One small cell of this glass, which a learned potential quenched from the melt. r²SCAN-D3 in the DFT code relaxed the atoms without spin, in a cell whose volume the potential had set, and HSE06 was run on the result. A gap lies between a cell's highest filled and lowest empty levels at Γ. The gap without tail states leaves about four orbitals per hundred atoms out of each band. The formation energy is from the elements' crystals, with no correction. The quench is many orders of magnitude faster than any real melt's, and the glass has no hydrogen or pores, so a deposited film may be denser or lighter. This composition may crystallise or unmix when it is really melted. In tests r²SCAN-D3 lowered the potential's resting cells by 20 to 75 meV/atom, so the potential's structures are approximate.", "check_against_measurements": "None of these values has been checked against measurements.", "atoms_in_the_cell": {"As": 16, "S": 26, "Se": 37}, "shows_crystalline_order": false, "formation_energy_ev_per_atom": 0.021, "r2scan_gap_ev": 1.654, "r2scan_gap_without_tail_states_ev": 1.925, "hse06_gap_ev": 2.28, "hse06_gap_without_tail_states_ev": 2.556, "relaxation": {"converged": true, "steps": 53, "energy_change_ev": -5.456, "largest_force_left_ev_per_angstrom": 0.06}, "structure_from_the_learned_potential": {"cubic_cell_side_angstrom": 13.317, "positions_angstrom": {"As": [[7.789, 4.254, 5.281], [8.09, 5.417, 2.063], [0.305, 6.518, 6.795], [4.559, 12.767, 3.365], [1.754, 1.612, 3.224], [2.602, 11.062, 9.493], [8.344, 6.839, 7.7], [7.556, 10.172, 8.092], [2.207, 4.005, 8.412], [12.116, 0.473, 3.025], [8.005, 1.837, 8.542], [11.123, 3.633, 9.73], [5.658, 7.791, 2.766], [3.484, 9.582, 4.848], [8.912, 0.437, 0.032], [0.046, 7.217, 3.311]], "S": [[2.779, 12.505, 12.587], [4.837, 2.742, 3.853], [12.887, 1.196, 7.964], [4.541, 13.269, 13.23], [4.185, 3.92, 5.426], [6.981, 5.098, 7.262], [1.512, 5.495, 3.266], [9.094, 6.008, 9.726], [9.818, 3.476, 6.072], [13.21, 3.344, 12.33], [0.065, 8.114, 9.881], [4.609, 11.179, 8.334], [0.386, 4.275, 7.085], [10.326, 8.029, 1.703], [5.701, 1.057, 4.583], [5.852, 5.635, 2.082], [0.572, 0.553, 1.612], [8.369, 10.814, 1.835], [7.479, 5.88, 10.925], [6.642, 8.13, 8.453], [9.661, 2.447, 0.778], [5.102, 13.127, 8.071], [11.072, 13.057, 13.132], [3.321, 3.384, 11.998], [8.776, 7.372, 0.645], [3.75, 8.025, 1.525]], "Se": [[11.001, 10.982, 12.381], [8.331, 12.979, 2.281], [4.58, 7.442, 4.901], [12.84, 11.891, 4.39], [12.692, 12.428, 8.546], [11.563, 4.702, 11.867], [11.091, 10.428, 3.894], [2.529, 13.253, 10.523], [6.21, 4.212, 10.077], [8.572, 6.284, 4.26], [1.0, 4.657, 1.245], [9.495, 1.984, 10.429], [10.555, 9.81, 6.127], [8.944, 10.74, 11.231], [2.654, 9.622, 2.512], [1.358, 6.512, 10.746], [6.153, 11.955, 12.407], [1.285, 11.468, 7.517], [2.468, 12.987, 4.523], [5.458, 10.928, 4.628], [11.987, 6.485, 1.431], [9.708, 9.89, 9.144], [5.535, 3.192, 12.054], [13.048, 2.187, 10.148], [6.568, 0.271, 9.711], [6.413, 10.416, 0.9], [3.451, 7.055, 9.862], [9.66, 1.362, 5.377], [3.451, 5.999, 7.751], [11.96, 6.357, 5.066], [8.247, 9.725, 5.803], [3.124, 3.613, 0.871], [3.356, 2.475, 6.908], [12.01, 6.998, 8.564], [13.055, 2.177, 4.431], [8.223, 2.793, 2.41], [9.116, 0.082, 7.273]]}}, "structure_relaxed_by_dft": {"cubic_cell_side_angstrom": 13.317, "positions_angstrom": {"As": [[7.978, 4.409, 5.601], [7.728, 5.238, 2.462], [0.718, 6.353, 5.635], [4.331, 0.225, 3.364], [1.369, 2.167, 3.451], [2.647, 10.836, 9.379], [8.446, 7.005, 7.979], [8.128, 10.552, 8.063], [1.423, 4.183, 8.315], [12.327, 0.113, 2.68], [7.671, 1.921, 8.748], [10.829, 3.255, 10.135], [5.972, 8.264, 2.961], [3.5, 10.31, 4.8], [8.278, 12.6, 0.762], [0.25, 7.44, 2.397]], "S": [[3.2, 11.783, 12.612], [4.522, 3.27, 5.188], [13.036, 1.304, 8.575], [5.118, 12.363, 12.915], [4.646, 3.117, 7.25], [6.905, 5.538, 7.224], [1.865, 6.61, 0.944], [8.645, 6.132, 10.125], [9.973, 3.645, 6.438], [11.326, 2.975, 0.405], [0.044, 8.309, 8.432], [4.698, 11.1, 8.309], [1.267, 4.212, 6.072], [10.047, 7.851, 1.415], [5.712, 1.863, 4.338], [5.635, 6.035, 2.55], [0.884, 0.908, 1.639], [8.237, 10.509, 1.511], [6.781, 6.267, 10.955], [6.97, 8.617, 8.441], [9.29, 2.431, 0.623], [5.006, 13.061, 7.897], [10.177, 12.728, 12.723], [4.1, 2.315, 13.007], [8.595, 6.604, 0.78], [4.555, 9.366, 1.532]], "Se": [[11.131, 10.797, 12.422], [8.905, 13.153, 3.044], [4.667, 8.243, 4.977], [13.258, 11.512, 3.893], [12.657, 12.454, 8.207], [11.157, 4.522, 12.178], [11.452, 10.061, 3.415], [2.502, 12.78, 10.75], [5.609, 4.459, 10.542], [8.884, 6.242, 4.302], [1.404, 4.497, 0.56], [8.725, 2.302, 10.873], [10.508, 9.273, 5.38], [9.881, 9.435, 10.973], [2.686, 9.916, 2.561], [0.285, 7.623, 10.453], [6.568, 11.118, 11.749], [1.42, 11.706, 7.481], [2.458, 0.432, 4.805], [5.435, 11.676, 4.43], [12.012, 7.182, 0.579], [10.364, 9.85, 8.682], [6.078, 3.059, 12.434], [12.55, 1.667, 10.699], [5.91, 0.608, 9.781], [7.198, 9.376, 13.163], [2.548, 6.668, 10.603], [9.581, 1.516, 5.95], [2.983, 6.033, 8.437], [12.809, 5.6, 3.715], [8.484, 10.526, 5.662], [3.3, 3.384, 1.443], [2.843, 2.222, 8.141], [12.259, 6.744, 7.257], [12.506, 1.77, 4.418], [8.537, 2.19, 2.641], [9.382, 0.395, 8.0]]}}, "run_times": ["a learned potential's quench at 0.5 K/ps in LAMMPS, 4 melts to a run, 4 runs (399 to 400 atoms): 5,778 to 5,901 s each on 4 vCPUs (AMD EPYC).", "a learned potential's quench of 6 small cells in LAMMPS (80 atoms): 535 s on 4 vCPUs (AMD EPYC).", "r²SCAN-D3 relaxation, 6 runs (79 to 81 atoms): 294 to 717 s each on 16 vCPUs (AMD EPYC, Intel Xeon).", "r²SCAN-D3 single point, 6 runs (79 to 81 atoms): 12 to 19 s each on 16 vCPUs (AMD EPYC).", "HSE06 single point, 6 runs (79 to 81 atoms): 31 to 37 s each on 16 vCPUs (AMD EPYC, Intel Xeon)."]}